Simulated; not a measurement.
{"property": "structure and energy of a dislocation's core", "host": "AlSb", "host_structure": "zinc-blende", "dislocation": "perfect screw dislocation", "burgers_vector": "1/2⟨110⟩, 4.37 Å long", "line": "⟨110⟩", "form": "glide set, reconstructed with a double period", "series": "The perfect screw dislocation by host and by form, and the dislocations of AlSb.", "cell": "A periodic cell of 288 atoms, 8.7 Å long along the line, has two straight dislocations of opposite sign. Each lies 21 Å from the nearest other, and the cell was strained to cancel its mean stress, except along the line. They were begun undissociated, and the cell is too small for widely split partials.", "method": "Plane-wave PAW DFT, at 0 K, with no vibrations or spin–orbit coupling. Every run has a cutoff of 330 eV (the middle of its fade, and below the program's default for many elements), with the DFT code's larger frozen core for Sb, and Gaussian smearing of 0.01 eV. r²SCAN relaxed the structures, at its own lattice. The values in HSE06 and a dielectric-dependent r²SCAN hybrid (9.7% exact exchange, which is 1/ε∞ in r²SCAN) are single points on those. Each supercell's energy follows the DFT code's search for lower electronic states, magnetic ones included. Forces are under 0.005 eV/Å on a 1×1×2 k-mesh that is shifted by a quarter step. The final energies and bands are on Γ-centred meshes, of 1×1×6 in r²SCAN, and 1×1×4 in HSE06 and the dielectric-dependent r²SCAN hybrid.", "search": "Classical potentials, fitted to other crystals of this sort or to this one, relaxed 7580 starts from elasticity, some after heating. DFT relaxed 2 of their low or well-known forms. It also relaxed 3 from further searches in this crystal or its relatives, by DFT or with a potential's help. The learned potential PET-MAD then relaxed 320 random leaps from the lowest, and DFT relaxed 1 of its other forms. Only neutral, stoichiometric cells of this period were tried.", "definition": "Energies are for each Å of one dislocation, as the mean of the two. The excess is over the same atoms in the perfect crystal, and depends on this cell. The core's energy is that less the array's anisotropic elastic energy, such that a lone dipole of width d along x has 2 E_core + 2 K ln(d/b). So it depends on the choice of b as the core's radius. The excess volume is the cell's over the crystal's for the same atoms, at the crystal's length along the line. Forms are compared by the core's energy, with r²SCAN's elastic energies in every method.", "known_errors": "This kind of calculation missed its check against measurements. Only 4 of 11 HSE06 level depths were within a factor of 1.5 (median error 61%), and those of partials in CdTe, ZnSe and GaN, which charge each other in these cells, were 680–850% too deep. r²SCAN matched 9 of 11 imaged forms, no better than guessing, missing AlN's edge and GaN's mixed core. Two spacings in CdTe were 1% and 11% too wide. Energies and bond lengths are unchecked. For the lowest forms of 12 partials and Lomer dislocations, a cell with 1.8 times the atoms changed the core's energy by 0.005 eV/Å (2%) on average, and the array's HSE06 gap by 0.05 eV (5%). Split and metallic cores can change several times as much. In 19 random cases, twice as many leaps from another seed found a lower form twice, by up to 0.015 eV/Å (4%), and once missed the first search's, by 0.07 eV/Å (12%). In 58 tests of r²SCAN, PBEsol and RPBE on small cells, these settings gave forces within 0.5% of those at 600 eV with the default cores.", "doubts": ["Some of these results are doubtful; see the notes after them."], "excess_energy_eV_per_ang": {"r²SCAN": 0.663, "HSE06": 0.667, "dielectric-dependent r²SCAN hybrid": 0.688}, "in_r²SCAN": {"core_energy_eV_per_ang": 0.349, "elastic_energy_eV_per_ang": 0.314, "prefactor_K_eV_per_ang": 0.29, "excess_volume_ang3_per_ang": 2.3, "crystal": {"lattice_ang": {"a": 6.18}, "stiffness_GPa": {"C11": 86, "C12": 40, "C44": 41}}}, "forms": {"energy_over_r²SCAN's_lowest_form_eV_per_ang": {"a bonding from a further search, split or spread over 9 Å": {"r²SCAN": 0.0, "HSE06": 0.0, "dielectric-dependent r²SCAN hybrid": 0.0}}}, "Kohn_Sham_levels": {"about": "In eV above the perfect crystal's valence edge, as the potential at the atoms farthest from the cores places it, and at the mesh's k-points. Each lowest_empty_level includes any fall that r²SCAN finds on a mesh with 3×3 points across the line, which catches valleys away from Γ. They include the shifts from the array's strain. Where has_gap is false, bands overlap or are partly filled. bands has up to four filled and four empty ones that reach into the gap (in a magnetic cell each is one spin's), each as its lowest and highest level, its filling, and at its end nearest mid-gap its shares within 2.3 bonds of each core (where an even spread gives 0.11).", "r²SCAN": {"crystal's_gap": 1.52, "highest_filled_level": 0.19, "lowest_empty_level": 0.94, "has_gap": true}, "HSE06": {"crystal's_gap": 1.79, "highest_filled_level": 0.2, "lowest_empty_level": 1.24, "has_gap": true, "bands": [[-0.24, 0.07, 1.0, 0.14, 0.11], [-0.17, 0.08, 1.0, 0.08, 0.1], [-0.16, 0.2, 1.0, 0.11, 0.11], [1.26, 1.4, 0.0, 0.42, 0.42], [1.29, 1.4, 0.0, 0.43, 0.43], [1.47, 2.02, 0.0, 0.3, 0.23], [1.51, 2.03, 0.0, 0.2, 0.35]]}, "dielectric-dependent r²SCAN hybrid": {"crystal's_gap": 1.92, "highest_filled_level": 0.2, "lowest_empty_level": 1.32, "has_gap": true}}, "structure_in_r²SCAN": {"about": "z is along the line, and y normal to {111}. The atoms nearest to a core are given as element, x, y and z in Å from its middle, and Löwdin charge in e (less the cell's mean). Atoms count as bonded within 1.2 times the crystal's bond, and like ones that share no unlike neighbour within 1.22 times their covalent radii's sum and 1.4 bonds (1.5 if both lack a neighbour).", "cell_ang": [[23.13, -21.41, 2.18], [22.5, 21.41, -2.18], [0.0, 0.0, 8.74]], "one of the two cores": {"period_ang": 8.74, "in_8.74_ang_of_line": {"rings_of_3_4_5_or_7_atoms": {"5": 4, "7": 8}, "atoms_without_their_four_usual_neighbours": {"Al bonded to 1 Al and 3 Sb": 2, "Sb bonded to 3 Al and 1 Sb": 2}}, "shortest_and_longest_bonds_ang": {"Al–Sb": [2.62, 2.82], "Sb–Sb": [3.0, 3.0], "Al–Al": [2.72, 2.72]}, "least_and_greatest_bond_angle_deg": [89, 128], "least_and_greatest_Voronoi_volume_percent_over_the_crystal's": [-3.7, 8.8], "atoms": ["Sb 0.78 -0.56 7.62 0.04", "Sb 0.80 -0.53 4.62 0.04", "Al -1.03 0.72 0.39 -0.04", "Al -1.01 0.74 3.11 -0.04", "Al 3.13 0.45 8.58 0.07", "Al 0.68 -3.09 3.65 0.07", "Al 3.24 0.50 4.42 0.06", "Al 0.69 -3.21 7.81 0.06", "Sb -3.28 -0.29 4.23 -0.09", "Sb -0.86 3.20 8.00 -0.09", "Sb -3.41 -0.35 8.68 -0.07", "Sb -0.86 3.36 3.54 -0.06", "Sb -1.82 -3.87 2.85 -0.08", "Sb 2.99 3.07 0.66 -0.08", "Sb -1.86 -3.89 7.18 -0.08", "Sb 2.99 3.12 5.06 -0.08", "Al -3.18 -2.93 4.88 0.08", "Al -3.16 -2.97 0.54 0.08", "Sb 4.32 -0.44 2.08 -0.06", "Al 1.64 4.04 7.37 0.08", "Sb 1.93 -3.91 1.41 -0.05", "Al 1.69 4.03 2.97 0.08", "Al -4.54 0.60 6.40 0.08", "Sb 4.58 -0.46 6.48 -0.06", "Sb 2.04 -4.14 5.75 -0.06", "Al -2.13 4.10 5.83 0.08", "Al -4.69 0.56 2.08 0.06", "Al -2.14 4.25 1.41 0.06"]}}, "notes_on_the_results": {"doubts": ["The lowest form here is split into two 30° partials, side by side. "]}, "run_times": ["r²SCAN relaxations of a clean dipole's atoms and cell, in the DFT code, 4 runs (288 atoms): 511 to 1,609 s each on 16 vCPUs (AMD EPYC, Intel Xeon).", "r²SCAN band edges of a clean dipole, in the DFT code, 2 runs (288 atoms): 54 to 60 s each on 16 vCPUs (AMD EPYC).", "r²SCAN band edges of a clean dipole, in the DFT code (288 atoms): 26 s on one H200.", "r²SCAN single point of a clean dipole, with a search for lower electronic states, in the DFT code (288 atoms): 32 s on one H200.", "HSE06 single point of a clean dipole, with a search for lower electronic states, in the DFT code (288 atoms): 34 s on one H200.", "dielectric-dependent r²SCAN hybrid single point of a clean dipole, with a search for lower electronic states, in the DFT code (288 atoms): 47 s on one H100.", "a search for other forms of the cores, with the learned potential PET-MAD, 2 runs (288 atoms): 270 to 401 s each on 16 vCPUs (Intel Xeon).", "r²SCAN single point of the perfect supercell, with a search for lower electronic states, in the DFT code (288 atoms): 20 s on one H200.", "HSE06 single point of the perfect supercell, with a search for lower electronic states, in the DFT code (288 atoms): 28 s on one H200.", "dielectric-dependent r²SCAN hybrid single point of the perfect supercell, with a search for lower electronic states, in the DFT code (288 atoms): 38 s on one H200."]}